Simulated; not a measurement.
{"material": "amorphous Si₁₇As₁₁Se₇₂", "family": "chalcogenide glasses", "design": {"Ge": 0, "As": 11, "Sb": 0, "Si": 17, "Ga": 0, "chalcogens": {"Se": 100}}, "nominal_atomic_percent": {"Si": 17, "As": 11, "Se": 72.0}, "method": "One small cell of this glass, which a learned potential quenched from the melt. r²SCAN-D3 in the DFT code relaxed the atoms without spin, in a cell whose volume the potential had set, and HSE06 was run on the result. A gap lies between a cell's highest filled and lowest empty levels at Γ. The gap without tail states leaves about four orbitals per hundred atoms out of each band. The formation energy is from the elements' crystals, with no correction. The quench is many orders of magnitude faster than any real melt's, and the glass has no hydrogen or pores, so a deposited film may be denser or lighter. This composition may crystallise or unmix when it is really melted. In tests r²SCAN-D3 lowered the potential's resting cells by 20 to 75 meV/atom, so the potential's structures are approximate.", "check_against_measurements": "None of these values has been checked against measurements.", "atoms_in_the_cell": {"As": 8, "Se": 56, "Si": 13}, "shows_crystalline_order": false, "formation_energy_ev_per_atom": -0.211, "r2scan_gap_ev": 1.534, "r2scan_gap_without_tail_states_ev": 2.016, "hse06_gap_ev": 2.182, "hse06_gap_without_tail_states_ev": 2.66, "relaxation": {"converged": true, "steps": 13, "energy_change_ev": -1.398, "largest_force_left_ev_per_angstrom": 0.047}, "structure_from_the_learned_potential": {"cubic_cell_side_angstrom": 13.537, "positions_angstrom": {"As": [[11.068, 7.266, 4.148], [11.605, 5.058, 8.533], [6.446, 3.0, 8.364], [1.995, 11.832, 5.5], [11.787, 12.206, 6.014], [2.231, 5.938, 1.339], [5.857, 7.028, 5.347], [2.28, 1.451, 11.83]], "Se": [[10.361, 0.101, 7.326], [0.914, 3.872, 6.623], [8.467, 5.099, 13.482], [4.055, 10.704, 4.879], [5.972, 7.395, 7.74], [0.629, 11.083, 3.637], [2.57, 3.829, 2.467], [13.433, 2.226, 7.963], [5.566, 6.988, 11.257], [1.159, 10.196, 7.064], [2.586, 9.032, 11.792], [4.303, 3.882, 9.127], [0.815, 3.18, 12.737], [7.484, 11.708, 11.888], [10.616, 9.964, 12.767], [7.646, 4.285, 10.028], [12.931, 7.049, 12.953], [0.267, 13.191, 2.645], [11.208, 2.705, 1.142], [12.533, 5.804, 2.868], [4.251, 11.913, 9.929], [7.821, 1.679, 13.249], [6.376, 13.494, 3.851], [8.048, 6.054, 5.639], [5.937, 10.416, 10.61], [10.189, 7.022, 8.503], [13.131, 11.693, 7.975], [5.003, 13.123, 0.015], [4.82, 3.775, 12.784], [6.725, 0.994, 9.694], [0.611, 13.519, 10.88], [5.056, 11.11, 1.27], [6.845, 11.665, 7.173], [10.047, 3.702, 7.259], [10.031, 12.501, 3.196], [4.442, 6.749, 1.951], [0.479, 1.232, 4.367], [13.037, 5.757, 6.736], [9.025, 6.111, 3.516], [10.887, 9.009, 2.474], [10.816, 2.913, 11.212], [1.9, 5.953, 10.3], [6.343, 3.405, 2.647], [8.651, 12.168, 1.283], [9.524, 10.992, 10.93], [3.841, 8.32, 8.185], [4.541, 4.989, 5.366], [11.808, 2.095, 4.493], [2.759, 0.261, 0.365], [10.447, 10.168, 6.062], [4.274, 0.507, 6.804], [12.603, 13.412, 12.643], [9.728, 6.989, 10.826], [12.932, 8.891, 9.932], [7.449, 9.845, 3.866], [0.962, 7.049, 3.09]], "Si": [[4.54, 4.777, 3.08], [5.378, 12.424, 5.607], [9.703, 10.358, 3.907], [9.582, 3.123, 13.138], [5.561, 4.736, 10.829], [6.796, 3.609, 0.404], [0.802, 7.708, 11.281], [11.483, 2.007, 6.763], [3.544, 7.536, 10.344], [11.52, 8.218, 11.587], [5.544, 13.06, 8.423], [12.326, 2.14, 12.765], [6.845, 11.649, 2.587]]}}, "structure_relaxed_by_dft": {"cubic_cell_side_angstrom": 13.537, "positions_angstrom": {"As": [[10.917, 7.211, 4.165], [11.358, 5.104, 8.673], [6.593, 3.083, 8.384], [2.088, 11.852, 5.601], [11.605, 12.187, 5.974], [2.008, 6.245, 1.677], [6.031, 6.799, 5.399], [2.162, 0.866, 11.765]], "Se": [[10.499, 13.496, 7.757], [0.735, 3.996, 6.732], [8.491, 5.118, 13.468], [4.101, 10.683, 4.963], [6.24, 7.269, 7.735], [0.445, 11.247, 3.951], [2.513, 3.945, 2.336], [13.389, 2.393, 8.188], [5.501, 6.943, 11.322], [1.213, 10.236, 7.134], [2.535, 9.166, 11.346], [4.39, 3.867, 9.177], [0.915, 2.84, 12.38], [7.558, 11.602, 11.64], [10.91, 10.274, 12.422], [7.715, 4.236, 10.188], [12.849, 7.307, 12.708], [0.388, 13.387, 2.899], [11.422, 2.947, 1.205], [12.563, 5.79, 3.147], [4.515, 11.821, 9.538], [7.942, 1.697, 0.236], [6.175, 13.487, 3.48], [8.095, 5.531, 5.61], [6.16, 10.293, 10.201], [9.872, 6.972, 8.341], [13.134, 11.821, 7.789], [5.035, 12.986, 13.385], [4.887, 3.68, 12.837], [6.909, 1.019, 9.58], [0.32, 12.886, 11.36], [5.149, 10.87, 0.915], [7.142, 11.853, 6.832], [9.876, 3.498, 7.577], [9.958, 12.489, 3.103], [4.269, 6.983, 2.154], [0.304, 1.567, 4.436], [12.811, 5.899, 6.951], [9.057, 5.804, 3.489], [10.797, 8.943, 2.476], [10.741, 2.642, 11.349], [1.906, 5.919, 10.244], [6.304, 3.709, 2.752], [8.688, 11.939, 1.158], [9.744, 11.578, 10.822], [4.136, 8.299, 8.126], [4.367, 5.013, 5.407], [11.568, 2.147, 4.815], [2.978, 0.418, 0.46], [10.328, 10.133, 6.024], [4.474, 0.612, 6.641], [12.53, 13.335, 13.233], [9.502, 7.426, 10.61], [12.864, 8.643, 9.477], [7.347, 9.852, 3.795], [0.95, 7.077, 3.675]], "Si": [[4.395, 4.917, 3.128], [5.48, 12.472, 5.397], [9.636, 10.353, 3.843], [9.642, 3.128, 13.3], [5.608, 4.687, 10.905], [6.801, 3.651, 0.52], [0.773, 7.749, 11.003], [11.423, 1.916, 7.073], [3.595, 7.475, 10.21], [11.461, 8.422, 11.234], [5.829, 13.122, 8.186], [12.362, 2.039, 12.862], [6.779, 11.568, 2.375]]}}, "run_times": ["a learned potential's quench at 0.5 K/ps in LAMMPS, 4 melts to a run, 4 runs (400 atoms): 5,952 to 6,077 s each on 4 vCPUs (AMD EPYC).", "a learned potential's quench of 6 small cells in LAMMPS (79 atoms): 188 s on 4 vCPUs (Intel Xeon).", "r²SCAN-D3 relaxation, 6 runs (77 to 81 atoms): 189 to 646 s each on 16 vCPUs (AMD EPYC, Intel Xeon).", "r²SCAN-D3 single point, 6 runs (77 to 81 atoms): 8 to 22 s each on 16 vCPUs (AMD EPYC, Intel Xeon).", "HSE06 single point (79 atoms): 301 s on 16 vCPUs (AMD EPYC).", "HSE06 single point, 5 runs (77 to 81 atoms): 27 to 68 s each on 16 vCPUs (AMD EPYC, Intel Xeon)."]}